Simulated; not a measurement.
{"formula": "Fr2Zn2S3", "space_group": "C2/m", "property": "relaxed structure and formation energy", "method": {"name": "r²SCAN+rVV10", "program": "dft", "known_error": "On compounds with a large volume per atom in our tests, it missed measured formation enthalpies by 0.06 eV per atom and volumes by 1.7% on average."}, "notes": ["The values with spin–orbit coupling rest on a further run, with no atom moved. All the others leave it out.", "The hull is built from a list of measured and predicted phases of these elements, in the same method. Most of those were relaxed by a learned potential and then loosely by DFT, which in a few left the potential's cell as it was.", "A label such as S1 counts that element's sites, in the structure's order.", "Our list of phases has no other structure of this formula, so none was compared.", "Nearly all the compounds of Fr from which the hull is built are copies of like elements' compounds, so a missing competing phase is likelier than usual.", "Francium has no stable isotope, so this crystal is radioactive.", "The gap in r²SCAN+rVV10 is typically 20 to 30% too narrow, by our tests."], "values": {"formation_energy_eV_per_atom": -1.127, "energy_above_hull_meV_per_atom": 53, "band_gap_eV": 2.19, "gap_is_direct": true, "least_direct_gap_eV": 2.19, "density_g_per_cm3": 5.76, "volume_Å3_per_atom": 27.72, "magnetic_order": "none", "formation_energy_with_spin_orbit_eV_per_atom": -1.13, "band_gap_with_spin_orbit_eV": 2.18, "least_direct_gap_with_spin_orbit_eV": 2.18, "dimensions_of_bonding": 3, "is_polar": false, "nearest_neighbours_Å": {"Zn–S": 2.27, "Fr–S": 3.37}, "neighbours": {"Fr": "7 S at 3.37 to 3.85 Å", "Zn": "4 S (1 at 2.27, 2 at 2.41 and 1 at 2.43 Å) [ZnS₄ tetrahedron, angles 101 to 114°]", "S1": "2 Zn at 2.27 Å (180° apart) and 4 Fr at 3.37 Å", "S2": "3 Zn (2 at 2.41 and 1 at 2.43 Å) and 5 Fr (2 at 3.68, 2 at 3.78 and 1 at 3.85 Å)"}, "shortest_distances_of_other_pairs_Å": {"Zn–Zn": 3.08, "Fr–Zn": 3.96}, "lowest_mixture_of_other_formulas": [{"formula": "Fr2Zn3S4", "space_group": "Ibam", "share_of_atoms": 0.643, "formation_energy_eV_per_atom": -1.153, "structure_is_by_analogy": true}, {"formula": "Fr2ZnS2", "space_group": "Ibam", "share_of_atoms": 0.357, "formation_energy_eV_per_atom": -1.228, "structure_is_by_analogy": true}], "energy_above_that_mixture_meV_per_atom": 53}, "structure": {"cell": {"a": 13.196, "b": 4.03, "c": 8.765, "beta": 123.63}, "sites": [["Fr", "4i", 0.4235, 0, 0.6437], ["Zn", "4i", 0.1917, 0, 0.0622], ["S", "2a", 0, 0, 0], ["S", "4i", 0.1966, 0, 0.7893]], "relaxed_in": "r²SCAN+rVV10", "before_relaxation": {"source": "a guess, made by putting other elements into a known structure and scaling its cell", "space_group": "C2/m", "cell": {"a": 14.003, "b": 4.191, "c": 8.468, "beta": 123.96}, "sites": [["Fr", "4i", 0.4371, 0, 0.6581], ["Zn", "4i", 0.1944, 0, 0.0755], ["S", "2a", 0, 0, 0], ["S", "4i", 0.19, 0, 0.7645]]}}, "notes_on_the_results": {"notes": ["DFT reaches this structure both by itself and after a learned potential has taken the relaxation's first steps. No distortion of lower symmetry was looked for, except any that an order of spins or orbitals brings, so the crystal may be unstable against one.", "Through its 4 S, Zn shares edges with 2 Zn, and corners with 3 Zn (Zn–S–Zn 114 to 180°). That count leaves out Fr.", "The formation energy is relative to bcc Fr (a calculated form, as the solid has never been made), hcp Zn and orthorhombic S₈.", "No moments survive from a start with parallel spins.", "The band gap is direct, at Γ. The valence bands are as high at the zone-boundary point k = (1, 0, −0.5), to within 0.01 eV. Here k is in the reciprocal axes of the conventional cell."]}, "run_times": {"relaxation_and_ground_state": ["The learned potential PET-MAD, first guess at the structure, which DFT may not use (7 atoms): 15 s on 4 vCPUs (Intel Xeon).", "r²SCAN+rVV10 single point, 4 runs (7 atoms): from 18 s (36 k-points) to 73 s (48 k-points, spin-polarised) on 4 vCPUs (Intel Xeon), summing to 3.2 min.", "r²SCAN+rVV10 relaxation, 3 runs (7 atoms): from 42 s (36 k-points, 2 steps) to 2.2 min (48 k-points, 7 steps) on 4 vCPUs (Intel Xeon), summing to 4.7 min.", "r²SCAN+rVV10 single point with band energies (7 atoms, 48 k-points, bands at 106 k-points): 13 s on 16 vCPUs (Intel Xeon).", "r²SCAN+rVV10 single point with band energies (7 atoms, 48 k-points, bands at 22 k-points): 21 s on 4 vCPUs (Intel Xeon).", "r²SCAN+rVV10+SOC single point with band energies (7 atoms, 36 k-points, bands at 9 k-points): 30 s on 16 vCPUs (Intel Xeon).", "Together these used 46 vCPU-minutes."]}}